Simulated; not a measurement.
{"formula": "Ru2Al9", "space_group": "P2_1/c", "property": "Bader charges", "method": {"name": "r²SCAN, with Bader's analysis of the density", "program": "our DFT code", "known_error": "In our tests on over 100 crystals, our DFT code's and VASP's mean charges of an element differed by 0.01 e in the median, and by about 0.3 e at most, in perchlorates, where our DFT code's match a calculation with all the electrons."}, "notes": ["Sites are numbered by element in the order of the structure's list, and are given only where an element's atoms differ by 0.05 e or more.", "A Bader charge is not an oxidation state: in a salt it's usually smaller, and in an alloy it also counts how the atoms share the space.", "Our own script averages the atoms' charges, and gives any maximum of the density on a bond between two like atoms of a non-metal or metalloid to those atoms.", "Electrons between the atoms, as in an electride, count as an atom's unless the density has a maximum there."], "values": {"mean_charges_e": {"Ru": -5.45, "Al": 1.21}, "charges_of_unlike_sites_e": {"Al1": 1.57, "Al2": 1.23, "Al3": 1.2, "Al4": 1.0, "Al5": 1.23}, "mean_basin_volumes_Å3": {"Ru": 39.2, "Al": 11.1}}, "structure": {"cell": {"a": 6.313, "b": 6.485, "c": 8.745, "beta": 95.98}, "sites": [["Ru", "4e", 0.2626, 0.1229, 0.8323], ["Al", "2a", 0, 0, 0], ["Al", "4e", 0.0912, 0.7013, 0.2219], ["Al", "4e", 0.227, 0.1142, 0.5425], ["Al", "4e", 0.3868, 0.6903, 0.4953], ["Al", "4e", 0.407, 0.0317, 0.2684]], "relaxed_in": "r²SCAN", "starting_structure": "a guess, made by putting other elements into another crystal's structure, and relaxing or resizing it with learned potentials"}, "ground_state": {"method": "r²SCAN", "program": "our DFT code", "energy_above_hull_meV_per_atom": 60, "magnetic_order": "none"}, "run_times": {"this_property": ["Our DFT code, r²SCAN single point with Bader charges (22 atoms, 280 k-points): 40 s on 16 vCPUs (AMD EPYC)."]}}